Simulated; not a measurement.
{"formula": "GdBiO4", "space_group": "C2/c", "property": "Bader charges", "method": {"name": "r²SCAN, with Bader's analysis of the density", "program": "our DFT code", "known_error": "In our tests on over 100 crystals, our DFT code's and VASP's mean charges of an element differed by 0.01 e in the median, and by about 0.3 e at most, in perchlorates, where our DFT code's match a calculation with all the electrons."}, "notes": ["A Bader charge is not an oxidation state: in a salt it's usually smaller, and in an alloy it also counts how the atoms share the space.", "Our own script averages the atoms' charges, and gives any maximum of the density on a bond between two like atoms of a non-metal or metalloid to those atoms.", "The values leave out spin–orbit coupling.", "The remaining notes are on the crystal's structure and ground state.", "The gap in r²SCAN is typically 20 to 30% too narrow, by our tests.", "r²SCAN can choose the wrong magnetic order, or give one to a crystal that really has none."], "structure": {"cell": {"a": 7.266, "b": 11.217, "c": 5.268, "beta": 130.63}, "sites": [["Gd", "4e", 0, 0.1359, 0.25], ["Bi", "4e", 0, 0.6015, 0.25], ["O", "8f", 0.1711, 0.2831, 0.6674], ["O", "8f", 0.2429, 0.4719, 0.2311]], "relaxed_in": "r²SCAN", "starting_structure": "a guess, made by putting other elements into another crystal's structure, and relaxing or resizing it with learned potentials"}, "values": {"mean_charges_e": {"Gd": 2.23, "Bi": 2.56, "O": -1.2}, "mean_basin_volumes_Å3": {"Gd": 14.1, "Bi": 13.2, "O": 13.5}}, "ground_state": {"method": "r²SCAN", "program": "our DFT code", "energy_above_hull_meV_per_atom": 6, "magnetic_order": "antiferromagnetic"}, "notes_on_the_results": {"notes": ["The remaining notes are on the crystal's structure and ground state.", "The crystal lies 6 meV per atom above another structure of this formula, one built by analogy with a form of PrBiO₄, in space group P2_1/c."]}, "run_times": {"this_property": ["Our DFT code, r²SCAN single point with Bader charges (12 atoms, 224 k-points, spin-polarised): 46 s on 16 vCPUs (AMD EPYC)."]}}